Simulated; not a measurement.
{"reaction": "Ir(acac)(CO)2 + N2O → IrO(acac)(CO)2 + N2", "what": "Oxidation in the gas: N2O gives its O to the metal.", "abbreviations": {"acac": "acetylacetonate, C5H7O2"}, "about": "One reaction of two uncharged molecules in the gas. The first is a precursor for atomic layer or chemical vapour deposition, a fragment of one or the product of its earlier exchanges, and the other a co-reactant, etchant, by-product or radical that it may meet. Such reactions run where doses overlap, and are only analogues of those on a surface. The reaction was listed by rule, so the same pair may react faster in another way, and its molecules may never have been made. Each is taken as a monomer, though some, such as BH3 and many of Al's, dimerise. Formulas show which atoms are joined, and no multiple bonds.", "method": {"program": "PySCF 2.15.1, in Gaussian basis sets with density fitting. Elements beyond Kr have scalar-relativistic core potentials, and lighter ones no relativity.", "search": "The learned potential OrbMol-v2 searched each molecule's shapes, conformers and spins. It sought the path from random guesses with the bonds half made, and by drawing the free molecules together, and followed each saddle down on both sides. Isomers of one complex are taken to interconvert freely.", "structures": "The lowest few forms of each molecule and the lowest path's saddles were relaxed in ωB97X-D3(BJ), in def2-TZVP with def2-SVP on C and H. So were that path's intermediates, and the reactants' complex and the deepest one where the potential binds them by over 34 kJ/mol, in one whole spin. That functional also gave the harmonic vibrations (by finite differences), the dipoles, the Mayer bond orders and the Hirshfeld charges, whose free atoms are spherical, spin-restricted Hartree–Fock ones.", "energies": "Single points on those structures in def2-TZVPD, with no counterpoise correction. ωB97M-V is the main method, and each molecule has the spin that is lowest in it. Open shells are unrestricted, and so is a singlet saddle, pair's complex or molecule with a partly filled d shell, where ωB97X-D3(BJ) finds that lower. Those states were tested for stability only in that functional, from which the others start. The d⁰ molecules of Cr, Ru and Os were tested too, unless a doubt says otherwise, but are taken as open shells only where all four functionals prefer that by 8 kJ/mol or more, since exact exchange favours it. Other singlet molecules are restricted and untested. r²SCAN has no exact exchange, and usually puts barriers too low. Spin–orbit coupling is left out, but for the levels of free O, OH and halogen atoms, which are from separate first-order PBE0 runs in our DFT code.", "thermal_terms": "Ideal gases at 1 bar, of rigid rotors with unscaled harmonic vibrations, each in one conformer. The entropy of modes under about 100 cm⁻¹ is damped by Grimme's formula. All the methods share these terms.", "rates": "Transition-state theory from the free reactants over each saddle, with Eckart's tunnelling. That is in series with their meeting, as hard spheres 5 Å across, and with the products' parting, by detailed balance with such a meeting (or for a single product, with its falling apart at kT/h). They're forward rates, in the limit of high pressure, with any complex in a steady state. An error of 10 kJ/mol changes one eightfold at 300 °C. The shared entropies' error can be tenfold too, and isn't in the spread."}, "known_errors": ["Against measurements on small molecules, ωB97M-V missed three of our five marks. Its reaction enthalpies are off by 7 kJ/mol on average (8%) in 27 cases with no transition metal, which passed, and by 20 (24%) in 14 with one, which missed. Its 16 rates of abstraction are off threefold on average, which passed. Its 12 other rates are off twentyfold, and their changes between like cases by 106%, which missed. The worst are its only two of transition metals: Ti(NMe2)4 with NH3 is ten million times too slow, for no known reason, and Fe(CO)4 with H2, which changes spin, 20,000 times too fast. Its 20 activation energies are off by 7 kJ/mol (42%), which missed. In that order CCSD(T), which lacks that Ti case, is off by 6%, 16%, elevenfold, eightfold and 21%. Four more cases have no calculated rate. Nearly all the rates are of silanes and germanes, and none is of Mo, W, Ru, Rh or Ir, nor of an exchange between centres, a silylation, an addition to an oxo or a transfer of O.", "In 47 random cases with a rate, most of them small, a separate search from other random starts gave one over ten times higher in 1 (2%), by 300,000 times, and over ten times lower in 2.", "DFT refines only the potential's lowest saddle for a stage, unless that fails. "], "molecules": {"Ir(acac)(CO)2": {"spin": "singlet", "charges_e": ["Ir +0.09"], "dipole_D": 4.24, "symmetry_number": 2}, "N2O": {"spin": "singlet", "reacting_bonds": ["N–O 1.18 Å, order 1.74"], "charges_e": ["N +0.22"], "dipole_D": 0.16, "symmetry_number": 1}, "IrO(acac)(CO)2": {"spin": "singlet", "reacting_bonds": ["Ir–O 1.77 Å, order 1.66"], "charges_e": ["Ir +0.32"], "dipole_D": 5.47, "symmetry_number": 1}, "N2": {"spin": "singlet", "dipole_D": 0.0, "symmetry_number": 2}}, "reaction_enthalpy_at_298_K_kJ_mol": {"ωB97M-V": 15.5, "PW6B95-D3(BJ)": 39.9, "PBE0-D3(BJ)": 57.0, "r²SCAN-D4": 35.6, "range": "41.5 kJ/mol, 112% of their mean size", "signs": "agree"}, "of_which_zero_point_kJ_mol": -10.0, "reaction_entropy_at_298_K_J_mol_K": 12.6, "ωB97M-V_reaction_free_energy_at_1_bar_kJ_mol": {"100 °C": 11.0, "200 °C": 9.9, "300 °C": 8.8, "400 °C": 7.6}, "paths": [{"whole_spin": "singlet", "tries": 624, "path": "The lowest found. A lower one may exist.", "stages": [{"saddle_between": "the reactants' complex and the products' complex, by descents on the potential, which has two saddles like this one, leading one to each side", "imaginary_mode_cm-1": "739i", "enthalpy_over_the_free_reactants_at_298_K_kJ_mol": {"ωB97M-V": 178.7, "PW6B95-D3(BJ)": 180.7, "PBE0-D3(BJ)": 188.0, "r²SCAN-D4": 157.1, "range": "30.9 kJ/mol, 18% of their mean size", "signs": "agree"}, "of_which_zero_point_kJ_mol": -8.6, "entropy_at_298_K_J_mol_K": -119.0, "parting": ["N–O 1.62 Å, order 0.58"], "forming": ["Ir–O 2.19 Å, order 0.53"], "other_bonds_between_the_two": ["Ir–N 3.70 Å, order 0.13"], "charge_on_the_first_reactants_atoms_e": 0.23, "structure_Å": "Ir 0.00 0.00 0.00; C 0.05 -4.16 1.18; H -0.88 -4.48 0.70; H 0.88 -4.44 0.51; H 0.17 -4.68 2.14; C 0.04 -2.66 1.33; O -0.13 -2.02 0.24; C 0.18 -2.09 2.61; H 0.32 -2.77 3.45; C 0.10 -0.72 2.89; C 0.18 -0.24 4.32; H 1.04 0.43 4.41; H -0.72 0.34 4.55; H 0.28 -1.07 5.03; O -0.06 0.21 2.03; C 0.00 -0.22 -1.84; O 0.02 -0.38 -2.97; C 0.07 1.85 -0.19; O 0.13 2.98 -0.29; N 4.01 -1.23 1.74; N 3.52 -0.72 0.90; O 2.17 -0.20 0.18"}], "lowest_complexes_found": [{"what": "the products' complex", "enthalpy_over_the_free_reactants_at_298_K_kJ_mol": {"ωB97M-V": 78.3, "PW6B95-D3(BJ)": 96.1, "PBE0-D3(BJ)": 111.4, "r²SCAN-D4": 91.4, "range": "33.1 kJ/mol, 35% of their mean size", "signs": "agree"}, "entropy_at_298_K_J_mol_K": -92.3, "parting": ["N–O 3.11 Å, order 0.00"], "forming": ["Ir–O 1.94 Å, order 1.14"], "charge_on_the_first_reactants_atoms_e": 0.42, "spin_on_them": -0.35}]}], "rates": {"°C": [100, 200, 300, 400], "log10_rate_constant_cm3_per_molecule_and_s": {"ωB97M-V": [-37.6, -32.3, -28.8, -26.3], "PW6B95-D3(BJ)": [-37.9, -32.5, -29.0, -26.5], "PBE0-D3(BJ)": [-38.9, -33.3, -29.6, -27.0], "r²SCAN-D4": [-34.6, -29.9, -26.8, -24.6], "range": [4.3, 3.4, 2.8, 2.4]}, "ωB97M-V_log10_chance_per_collision": [-28.2, -22.9, -19.4, -17.0], "ωB97M-V_limited_at_300_°C_by": "a saddle", "ωB97M-V_tunnelling_factor_at_the_highest_saddle": [1.4, 1.2, 1.2, 1.1]}, "doubts": ["N2O's saddles are easily missed. In 49 such reactions of carbonyls, half as many tries again raised three rates (6%) by two to six powers of ten, so a far faster path may exist.", "Some of these results are doubtful; see the notes after them."], "notes_on_the_results": {"doubts": ["A complex mixes spins (⟨S²⟩ is 0.19 in ωB97M-V, for 0), so one determinant describes it poorly, and nothing was projected out."]}, "run_times": ["search over shapes, conformers and spins, with the learned potential OrbMol-v2, 4 runs (2 to 20 atoms): 12 to 123 s each on 4 vCPUs (AMD EPYC, Intel Xeon).", "ωB97X-D3(BJ) relaxations and vibrations, and single points in four functionals, in PySCF, 2 runs (19 to 20 atoms): 1,615 to 7,941 s each on 16 vCPUs (AMD EPYC).", "ωB97X-D3(BJ) relaxations and vibrations, and single points in four functionals, in PySCF, 2 runs (2 to 3 atoms): 9 to 39 s each on 4 vCPUs (AMD EPYC).", "search for a reaction's path, with the learned potential OrbMol-v2, 3 runs (22 atoms): 1,078 to 2,154 s each on 16 vCPUs (AMD EPYC, Intel Xeon).", "ωB97X-D3(BJ) saddle search and vibrations, and single points in four functionals, in PySCF, 2 runs (22 atoms): 2,782 to 3,086 s each on 16 vCPUs (AMD EPYC, Intel Xeon).", "ωB97X-D3(BJ) relaxation of a complex, its vibrations, and single points in four functionals, in PySCF (22 atoms): 12,239 s on 16 vCPUs (AMD EPYC)."]}